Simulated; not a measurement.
{"series": "Zr at the Σ3 (111)[1-10] symmetric tilt boundary of fcc metals", "what_changes": "the host", "about": "These values are gathered from the members' own records, and the series may have further members that aren't given here. A pair of members is compared in the methods that have both. The methods disagree on it if two put it in opposite orders, each by more than any stated margin, and it's otherwise too close to tell if one is within that margin. Signs are counted likewise. A percentage is null where the mean size is within the margin. Agreement between methods doesn't show that they're right.", "quantities": [{"quantity": "segregation energy, in eV: the guest's lowest form at the boundary less its lowest in the bulk, so negative where it's bound", "methods_and_checks": ["r²SCAN relaxations, from a learned potential's search, with the other methods as single points on those structures, scaled to their own lattices. They're at 0 K, with one guest in a small periodic cell. In our tests on 14 cases in metals, twice the area moved the lowest segregation energy by 0.04 eV on average (6% of the mean size, and at most 0.20 eV), and the change in the work of separation by 0.05 eV on average (5% of the mean size, and at most 0.39 eV). Harder searches on other potentials found a form over 0.05 eV lower, in the bulk or at the boundary, in none of 40 random cases, and on the faces in 1 of 40. This sort missed its lab check, of segregation energies in metals. Differences between guests' enthalpies in one metal were off by 0.43 eV, or 139% of their measured size. The median of three of our higher-energy boundaries stood for a polycrystal. Ours is the lowest site's energy at 0 K, while a measurement is made hot, and averages over many sites."], "members": [{"member": "Al", "note": "In our tests transition metals in aluminium still felt their images in cells of this size, so the values may be off by about 0.1 eV, which can be all of a weak binding.", "r²SCAN": -0.1, "PBEsol": -0.12, "RPBE": -0.12}, {"member": "Cu", "r²SCAN": 0.05, "PBEsol": 0.04, "RPBE": 0.03}, {"member": "Rh", "r²SCAN": -0.1, "PBEsol": -0.1, "RPBE": -0.08}], "agreement": {"margin": 0.05, "all methods": {"on_each_member's_sign": {"agree": 2, "disagree": 0, "too_close_to_tell": 1}, "on_each_pair's_order": {"agree": 2, "disagree": 0, "too_close_to_tell": 1}}, "PBEsol against r²SCAN": {"on_each_member's_sign": {"agree": 2, "disagree": 0, "too_close_to_tell": 1}, "on_each_pair's_order": {"agree": 2, "disagree": 0, "too_close_to_tell": 1}, "mean_difference": -0.01, "mean_absolute_difference_as_percent_of_the_mean_size": 12.0, "mean_absolute_difference_in_changes_between_members_as_percent_of_their_mean_size": 13.3}, "RPBE against r²SCAN": {"on_each_member's_sign": {"agree": 2, "disagree": 0, "too_close_to_tell": 1}, "on_each_pair's_order": {"agree": 2, "disagree": 0, "too_close_to_tell": 1}, "mean_difference": -0.00667, "mean_absolute_difference_as_percent_of_the_mean_size": 24.0, "mean_absolute_difference_in_changes_between_members_as_percent_of_their_mean_size": 26.7}}}, {"quantity": "change in the ideal work of separation, in eV for each guest, when the boundary is parted into two free faces, with the guest in its lowest form on or just under either face", "methods_and_checks": ["r²SCAN relaxations, from a learned potential's search, with the other methods as single points on those structures, scaled to their own lattices. They're at 0 K, with one guest in a small periodic cell. In our tests on 14 cases in metals, twice the area moved the lowest segregation energy by 0.04 eV on average (6% of the mean size, and at most 0.20 eV), and the change in the work of separation by 0.05 eV on average (5% of the mean size, and at most 0.39 eV). Harder searches on other potentials found a form over 0.05 eV lower, in the bulk or at the boundary, in none of 40 random cases, and on the faces in 1 of 40. This sort passed its lab check, of the sign of a guest's effect on cohesion in metals. Most of those measurements are loose, and the size of the change is unchecked."], "members": [{"member": "Al", "note": "In our tests transition metals in aluminium still felt their images in cells of this size, so the values may be off by about 0.1 eV, which can be all of a weak binding.", "r²SCAN": 0.11, "PBEsol": 0.2, "RPBE": 0.22}, {"member": "Cu", "r²SCAN": -0.42, "PBEsol": -0.37, "RPBE": -0.04}, {"member": "Rh", "note": "In r²SCAN, on the faces, the cell without the guest is magnetic, which may be an artefact.", "r²SCAN": -0.31, "PBEsol": -0.3, "RPBE": -0.3}], "agreement": {"margin": 0.05, "all methods": {"on_each_member's_sign": {"agree": 2, "disagree": 0, "too_close_to_tell": 1}, "on_each_pair's_order": {"agree": 2, "disagree": 1}}, "PBEsol against r²SCAN": {"on_each_member's_sign": {"agree": 3, "disagree": 0}, "on_each_pair's_order": {"agree": 3, "disagree": 0}, "mean_difference": 0.05, "mean_absolute_difference_as_percent_of_the_mean_size": 17.9, "mean_absolute_difference_in_changes_between_members_as_percent_of_their_mean_size": 15.1}, "RPBE against r²SCAN": {"on_each_member's_sign": {"agree": 2, "disagree": 0, "too_close_to_tell": 1}, "on_each_pair's_order": {"agree": 2, "disagree": 1}, "mean_difference": 0.167, "mean_absolute_difference_as_percent_of_the_mean_size": 59.5, "mean_absolute_difference_in_changes_between_members_as_percent_of_their_mean_size": 69.8}}}]}